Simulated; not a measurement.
{"material": "amorphous Al₆₂Si₃₁Ta₇ oxide", "family": "silicate, aluminate and oxynitride glasses", "design": {"Al": 62, "Mg": 0, "Sr": 0, "La": 0, "Y": 0, "Sc": 0, "Ta": 7, "Ti": 0, "nitrogen": 0}, "nominal_atomic_percent": {"Al": 22.75, "Si": 11.38, "Ta": 2.57, "O": 63.3}, "method": "One small cell of this glass, which a learned potential quenched from the melt. r²SCAN in the DFT code relaxed the atoms without spin, in a cell whose volume the potential had set, and HSE06 was run on the result. A gap lies between a cell's highest filled and lowest empty levels at Γ, so tail and defect states count. The formation energy is from the elements' crystals and O₂ and N₂ molecules, with no correction. The quench is many orders of magnitude faster than any real melt's, and the glass has no hydrogen or pores, so a deposited film may be denser or lighter. This composition may crystallise or unmix when it is really melted.", "check_against_measurements": "None of these values has been checked against measurements.", "atoms_in_the_cell": {"Al": 18, "O": 50, "Si": 9, "Ta": 2}, "shows_crystalline_order": false, "formation_energy_ev_per_atom": -3.027, "r2scan_gap_ev": 3.608, "hse06_gap_ev": 4.83, "relaxation": {"converged": true, "steps": 6, "energy_change_ev": -0.099, "largest_force_left_ev_per_angstrom": 0.03}, "structure_from_the_learned_potential": {"cubic_cell_side_angstrom": 10.093, "positions_angstrom": {"Al": [[2.85, 4.852, 9.158], [6.68, 0.746, 8.142], [7.82, 6.973, 0.881], [2.574, 8.371, 1.157], [2.857, 8.042, 5.709], [9.285, 1.273, 2.992], [5.841, 8.622, 6.073], [0.446, 7.106, 2.261], [3.073, 4.418, 6.518], [7.561, 6.224, 5.494], [6.846, 9.621, 0.511], [5.174, 2.087, 1.398], [1.049, 2.329, 5.179], [4.056, 9.161, 8.553], [0.613, 6.177, 7.41], [1.089, 0.884, 8.095], [3.625, 3.145, 4.075], [6.162, 0.81, 3.6]], "O": [[9.284, 9.25, 5.727], [8.34, 8.524, 0.007], [0.613, 0.327, 2.929], [6.712, 8.2, 1.731], [0.48, 1.281, 6.484], [3.225, 6.522, 4.89], [0.771, 8.293, 0.897], [4.867, 2.182, 3.14], [8.795, 3.631, 9.633], [6.373, 7.057, 6.391], [10.066, 7.033, 8.773], [8.646, 2.183, 1.717], [3.203, 3.362, 8.043], [7.959, 0.401, 3.782], [5.712, 9.6, 9.152], [4.521, 3.679, 5.671], [1.344, 4.597, 9.963], [0.159, 4.486, 7.617], [4.05, 2.015, 0.102], [1.259, 7.649, 6.377], [6.827, 5.878, 0.049], [5.242, 1.757, 7.77], [3.01, 9.758, 2.134], [5.732, 9.098, 4.215], [7.572, 1.096, 9.692], [3.495, 4.594, 3.106], [3.318, 8.209, 9.739], [9.237, 6.559, 6.036], [0.281, 9.644, 8.754], [6.178, 4.169, 8.14], [6.524, 1.773, 5.122], [9.177, 6.314, 1.654], [2.477, 9.358, 4.669], [7.346, 4.49, 5.555], [2.394, 1.74, 4.034], [9.501, 2.24, 4.496], [4.766, 6.981, 2.836], [6.953, 9.836, 6.698], [7.809, 2.006, 7.204], [6.419, 3.264, 0.566], [7.237, 6.875, 3.888], [2.95, 0.623, 8.245], [0.251, 7.653, 3.868], [4.168, 8.662, 6.809], [4.381, 4.914, 9.945], [2.018, 3.746, 5.337], [2.521, 5.724, 7.598], [2.292, 6.879, 2.273], [6.152, 0.641, 1.753], [0.806, 2.253, 9.055]], "Si": [[9.937, 8.382, 9.592], [0.251, 3.754, 9.063], [3.852, 1.974, 8.614], [6.115, 7.779, 3.215], [5.933, 4.666, 9.674], [2.152, 0.186, 3.403], [7.963, 2.534, 0.339], [10.02, 7.866, 5.399], [3.427, 6.174, 3.304]], "Ta": [[8.466, 0.875, 5.71], [6.334, 3.262, 6.431]]}}, "structure_relaxed_by_dft": {"cubic_cell_side_angstrom": 10.093, "positions_angstrom": {"Al": [[2.85, 4.841, 9.181], [6.681, 0.742, 8.122], [7.83, 6.969, 0.891], [2.569, 8.385, 1.153], [2.851, 8.049, 5.705], [9.295, 1.264, 2.982], [5.842, 8.61, 6.075], [0.442, 7.098, 2.252], [3.096, 4.394, 6.545], [7.542, 6.236, 5.501], [6.842, 9.616, 0.503], [5.173, 2.093, 1.404], [1.051, 2.34, 5.191], [4.051, 9.147, 8.551], [0.613, 6.173, 7.43], [1.077, 0.899, 8.12], [3.601, 3.161, 4.083], [6.164, 0.819, 3.604]], "O": [[9.306, 9.26, 5.698], [8.344, 8.526, 0.009], [0.6, 0.296, 2.917], [6.71, 8.204, 1.728], [0.479, 1.301, 6.495], [3.234, 6.561, 4.861], [0.763, 8.32, 0.908], [4.859, 2.185, 3.147], [8.79, 3.647, 9.637], [6.346, 7.041, 6.404], [10.084, 7.017, 8.808], [8.646, 2.157, 1.704], [3.199, 3.344, 8.061], [7.964, 0.394, 3.786], [5.717, 9.588, 9.129], [4.545, 3.675, 5.672], [1.334, 4.613, 9.958], [0.152, 4.48, 7.613], [4.068, 1.995, 0.099], [1.252, 7.648, 6.392], [6.827, 5.899, 0.027], [5.245, 1.75, 7.754], [3.01, 9.753, 2.146], [5.73, 9.098, 4.214], [7.562, 1.102, 9.673], [3.49, 4.604, 3.1], [3.299, 8.195, 9.728], [9.219, 6.58, 6.041], [0.265, 9.641, 8.735], [6.161, 4.195, 8.136], [6.561, 1.786, 5.112], [9.172, 6.303, 1.663], [2.446, 9.373, 4.686], [7.343, 4.491, 5.578], [2.37, 1.749, 4.009], [9.517, 2.21, 4.49], [4.768, 6.981, 2.808], [6.978, 9.826, 6.68], [7.81, 2.006, 7.194], [6.423, 3.272, 0.572], [7.23, 6.878, 3.891], [2.944, 0.619, 8.259], [0.261, 7.632, 3.87], [4.169, 8.67, 6.808], [4.381, 4.92, 9.972], [2.054, 3.741, 5.34], [2.536, 5.7, 7.609], [2.292, 6.882, 2.255], [6.159, 0.647, 1.752], [0.787, 2.259, 9.081]], "Si": [[9.942, 8.385, 9.594], [0.247, 3.771, 9.067], [3.863, 1.96, 8.613], [6.112, 7.777, 3.207], [5.937, 4.68, 9.685], [2.134, 0.184, 3.4], [7.969, 2.533, 0.332], [10.031, 7.846, 5.392], [3.43, 6.188, 3.29]], "Ta": [[8.483, 0.866, 5.69], [6.346, 3.264, 6.446]]}}, "run_times": ["a learned potential's quench at 7 K/ps in LAMMPS, 4 melts to a run, 4 runs (398 to 403 atoms): 2,643 to 5,049 s each on 4 vCPUs (AMD EPYC, Intel Xeon).", "a learned potential's quench of 6 small cells in LAMMPS (79 atoms): 306 s on 4 vCPUs (AMD EPYC).", "r²SCAN relaxation, 6 runs (79 atoms): 18 to 48 s each on 16 vCPUs (AMD EPYC).", "r²SCAN single point, 6 runs (79 atoms): 6 to 20 s each on 16 vCPUs (AMD EPYC, Intel Xeon).", "HSE06 single point, 6 runs (79 atoms): 11 to 34 s each on 16 vCPUs (AMD EPYC, Intel Xeon)."]}